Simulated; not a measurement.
{"what": "One He atom of 12 eV hits bare Si(100), with buckled dimers (p(2×2)), along the normal, as an ion from a plasma would", "aimed_at": "a point 0.1 Å from the middle of the widest gap between the top atoms", "series": "Other records change one of the energy, the projectile, the angle, the aim and the surface.", "method": "Born–Oppenheimer dynamics on r²SCAN forces from plane-wave PAW DFT in VASP, at a cutoff of 400 eV, with the PAW files Si_GW, H_GW and He_GW, the Γ point, Gaussian smearing of 0.08 eV and no dipole correction. Our script moved the atoms by velocity Verlet, with a varying time step. The slab was relaxed in r²SCAN, to forces of 0.04 eV/Å, and starts at rest, with no thermal or zero-point motion. The He arrives as a neutral atom with 12 eV far from the surface, and stands for an ion that has been neutralised on its way in. The atoms at the slab's back are on weak springs, with friction and a mass of at least 16 daltons, so that they take up the shock as a deep solid would. Atoms over 6.1 Å to the side of the first contact have a weaker friction, which takes up what would have spread sideways, unless the projectile has touched them or they're off their sites. Spin-polarised states are tried as atoms come loose. They're also tried every 70 steps while a bond is broken. If a trial's state is lower, and the atom or group that gains the moment is loose, that gets the difference back as motion, having been pulled back by too high a state. Otherwise the difference is lost. Whatever comes clear of the slab is taken out of the cell, and its energy is corrected for the rest of its way by calculating it and the slab apart. The run ends 60 fs after the last atom had 1 eV or was on its way out, or at a limit of time or steps. It goes on for up to 510 fs after the hardest collision while a halogen, or a projectile heavier than He, is driven in and most of the energy is potential, since it may then rebound. If a bond has changed, an atom other than H is over 2 Å from its place, or the slab has gained or lost an atom, it's then relaxed with its back held, which is a sudden quench.", "surface": "The slab was cut from the bulk crystal, with 7 atomic layers and an H-capped back. The lowest 2 layers and their H are held. The p(2×2) buckling stands in for the real face's closely related c(4×2). For this impact it was repeated sideways, to 2 times the area and thickened by 2.7 Å of its crystal. The cell is Si₁₄₄H₃₂, over 236 Å², and 11.9 Å thick. Here only 64 atoms count as its back, and the rest are free.", "known_errors": "This is one trajectory, and no yield or mean. The first collision changes smoothly with the aim and the energy, but what leaves and what damage stays can change wholly with a shift of a few tenths of an Å, as a real surface's vibrations would bring. The surface is undamaged, where one under a plasma is soon disordered. The electrons stay in their ground state, so an ion's neutralisation energy and any heating of the electrons are left out. Along the part of its path that lies no more than 1 Å outside the slab, Lindhard and Scharff's formula puts the projectile's loss to them at 0.7 eV (6% of its energy), which is only a rough guide for so slow an atom. The usual cells' sizes and frictions were tested with the learned potential NEP89 and a ZBL repulsion, on 780 impacts of Ar at 25 to 75 eV on 13 surfaces, against cells of about 800 to 1,500 atoms, which for the amorphous ones were wider but no deeper. The projectile's fate was the same in 97%, and the energy that it kept differed by a mean 0.4% of the impact's. Where either cell lost an atom off its top, both lost as many in about 70%. The counts of broken bonds differed by 28% of their mean. This sort of impact hasn't been checked against measurements.", "depths": "Depths count down from the host's top, which is the highest atom of its own elements in the slab at rest, outside any loose molecule, and are negative above that. Bonds are judged by distance.", "first_atoms_near_the_line_of_flight_in_r²SCAN": [{"atom": "Si", "depth_Å": 1.45, "off_the_line_by_Å": 2.0, "bonded_to": "4 Si", "its_shortest_bond_Å": 2.33}, {"atom": "Si", "depth_Å": 2.67, "off_the_line_by_Å": 0.1, "bonded_to": "4 Si", "its_shortest_bond_Å": 2.38}, {"atom": "Si", "depth_Å": 4.08, "off_the_line_by_Å": 1.83, "bonded_to": "4 Si", "its_shortest_bond_Å": 2.37}, {"atom": "Si", "depth_Å": 6.91, "off_the_line_by_Å": 1.85, "bonded_to": "4 Si", "its_shortest_bond_Å": 2.34}], "outcome_in_r²SCAN": "The He is reflected, and keeps 7.88 eV (65.7% of its energy). Nothing else leaves within 100 fs. No bond is left broken or new.", "the_trajectory_in_r²SCAN": {"fs": 100, "steps": 80, "the_projectile's_greatest_depth_Å": 1.7, "its_closest_approaches_Å": {"Si": 1.04}, "what_came_clear": [{"what": "He", "through": "the top", "clear_after_fs": 39, "kinetic_energy_far_away_eV": 7.88, "degrees_from_the_normal": 28, "turned_by_degrees": 152, "cost_of_the_rest_of_its_way_when_taken_out_eV": -0.02}], "greatest_kinetic_energy_of_one_of_the_slab's_atoms_eV": {"Si": {"in_the_trajectory": 3.0, "from_a_head-on_collision_of_two_free_atoms": 5.24}}, "where_the_energy_is_at_the_end_eV": {"the_motion_of_all_that_left": 7.88, "the_motion_of_all_that_stayed": 2.27, "potential_energy": 1.85, "taken_up_by_friction": 0.04, "lost_by_the_total's_error": -0.05}, "some_steps": {"columns": ["fs", "the projectile's depth, Å", "its kinetic energy, eV", "its nearest atom, Å", "the slab's kinetic energy, eV", "the potential energy, eV"], "rows": [[0.5, -0.82, 11.93, "Si 3.02", 0.0, 0.07], [3.3, -0.17, 11.72, "Si 2.57", 0.0, 0.29], [6.0, 0.48, 10.79, "Si 2.20", 0.0, 1.21], [9.0, 1.12, 7.89, "Si 1.57", 0.03, 4.07], [13.5, 1.7, 0.25, "Si 1.04", 1.14, 10.67], [14.9, 1.67, 1.18, "Si 1.12", 2.21, 8.61], [19.4, 1.15, 5.79, "Si 1.90", 3.28, 2.95], [23.0, 0.57, 7.3, "Si 2.46", 2.84, 1.88], [26.4, 0.0, 7.64, "Si 2.73", 2.22, 2.16], [29.8, -0.58, 7.73, "Si 2.75", 1.79, 2.51], [33.2, -1.15, 7.79, "Si 2.92", 1.58, 2.66], [36.5, -1.73, 7.84, "Si 3.22", 1.51, 2.68], [79.4, null, null, null, 1.62, 2.54]]}}, "the_hardest_collision": {"about": "The step with the greatest force on the projectile, before anything had left. Its potential energy counts from the slab at rest and the projectile far away, and is a single point in each method on r²SCAN's structures. ", "fs": 13.5, "depth_Å": 1.7, "nearest_atom": "Si", "distance_Å": 1.04, "r²SCAN_force_eV_per_Å": 28.1, "the_projectile's_kinetic_energy_eV": 0.25, "potential_energy_eV": {"r²SCAN": 10.67, "r²SCAN+rVV10": 10.63, "PBEsol": 10.38, "RPBE": 10.97}, "the_methods'_spread": "0.59 eV, which is 5% of the impact's energy"}, "starting_structure": {"about": "36 atoms at and beneath the first contact, relaxed in r²SCAN. All places are in Cartesian Å, with x and y from the aim, and z from the host's top. The line of flight crosses x = y = 0 at z = -0.01.", "cell": [[10.872, 10.872, 0.0], [-10.872, 10.872, 0.0], [0.0, 0.0, 25.9]], "r²SCAN_gap_on_these_k-points_eV": 0.43, "atoms": ["Si -3.27 0.42 0.00", "Si 3.07 -0.48 -0.01", "Si 4.63 -2.05 -0.70", "Si -0.80 3.39 -0.71", "Si 0.61 -3.46 -0.71", "Si -4.83 1.98 -0.71", "Si -1.60 1.33 -1.43", "Si 3.83 -4.11 -1.43", "Si -4.18 -1.24 -1.43", "Si 1.26 4.20 -1.44", "Si 1.42 -1.40 -1.45", "Si 3.99 1.17 -1.45", "Si -1.45 -4.27 -1.45", "Si -4.01 4.04 -1.45", "Si -2.81 -2.75 -2.67", "Si -0.09 -0.04 -2.67", "Si 2.62 2.69 -2.68", "Si 2.63 -2.76 -2.98", "Si -2.80 2.68 -2.98", "Si 5.35 -0.04 -2.98", "Si -0.09 5.40 -2.98", "Si -0.09 -5.47 -2.98", "Si -5.53 -0.04 -2.98", "Si 1.25 1.34 -4.08", "Si -1.43 -1.42 -4.08", "Si 3.97 -1.37 -4.31", "Si -1.47 4.06 -4.31", "Si 1.29 -4.13 -4.31", "Si -4.15 1.30 -4.31", "Si 2.57 0.02 -5.55", "Si -0.07 2.66 -5.55", "Si -0.11 -2.74 -5.55", "Si -2.75 -0.09 -5.55", "Si -1.43 1.30 -6.90", "Si 1.25 -1.37 -6.91", "Si -0.09 -0.04 -8.28"]}, "run_times": ["r²SCAN relaxation in VASP (176 atoms): 1,310 s on 32 vCPUs (Intel Xeon).", "single points of a free atom or molecule in VASP, in several spin states (r²SCAN) (1 atoms): 33 s on 16 vCPUs (AMD EPYC).", "a leg of a r²SCAN trajectory in VASP (177 atoms): 6,862 s on 32 vCPUs (AMD EPYC).", "single points in VASP (r²SCAN, r²SCAN+rVV10, PBEsol, RPBE), 2 runs (176 to 177 atoms): 286 to 403 s each on 32 vCPUs (AMD EPYC).", "single points of a free atom or molecule in VASP, in several spin states (r²SCAN, r²SCAN+rVV10, PBEsol, RPBE) (1 atoms): 79 s on 16 vCPUs (AMD EPYC).", "r²SCAN single point in VASP, with Bader's charges by critic2 (176 atoms): 283 s on 32 vCPUs (AMD EPYC)."]}